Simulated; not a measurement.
{"formula": "BiCm3Sn4O14", "space_group": "R-3m", "property": "magnetic ground state among collinear orders", "method": {"name": "r²SCAN", "program": "dft", "known_error": "On compounds of Ce, Yb and the actinides in our tests, it told rightly whether a magnet has a net moment or is an antiferromagnet in 29 of 41, and gave moments to 30 of 43 that have no magnetic order."}, "notes": ["The moments are spins alone, and a site's is that within a sphere whose radius is about 0.4 of its atom's shortest bond.", "The values with spin–orbit coupling rest on a further run, with no atom moved and the spins started along c. All the others leave it out.", "Nearly all the compounds of Cm from which the hull is built are copies of like elements' compounds, so a missing competing phase is likelier than usual.", "With spin–orbit coupling a gap in r²SCAN is usually too narrow, so it needn't be nearer the real one than the gap without."], "caution": "Some of these results are doubtful; see the notes after them.", "values": {"magnetic_order": "ferrimagnetic", "kind_of_order_is_decided_in_this_method": false, "net_moment_μB_per_formula_unit": 7.0, "magnetisation_T": 0.27, "site_moments_μB": {"Cm": [6.36, -6.35]}, "with_spin_orbit": {"sizes_of_spin_moments_μB": {"Cm": 6.17}, "net_spin_moment_μB_per_formula_unit": 6.83}, "without_it_on_the_same_k_points": {"sizes_of_spin_moments_μB": {"Cm": 6.35}, "net_spin_moment_μB_per_formula_unit": 7.0}, "list_of_orders": [{"order": "spins opposed in 2/3 of the Cm–Cm pairs at 3.75 Å, 1/3 at 6.47 Å and 1/3 at 6.50 Å", "energy_meV_per_magnetic_atom": -11.8}, {"order": "spins opposed in 2/3 of the Cm–Cm pairs at 3.75 Å, 1/3 at 6.47 Å and 2/3 at 6.50 Å", "energy_meV_per_magnetic_atom": -11.8}, {"order": "spins opposed in 2/3 of the Cm–Cm pairs at 3.75 Å, 2/3 at 6.47 Å and 1/3 at 6.50 Å", "energy_meV_per_magnetic_atom": -11.8}, {"order": "the ground state's order (spins opposed in 2/3 of the Cm–Cm pairs at 3.75 Å, 2/3 at 6.47 Å and 2/3 at 6.50 Å)", "energy_meV_per_magnetic_atom": -11.7}, {"order": "parallel spins", "energy_meV_per_magnetic_atom": 0}]}, "structure": {"cell": {"a": 7.501, "c": 18.291}, "sites": [["Bi", "3a", 0, 0, 0], ["Cm", "9d", 0.5, 0, 0.5], ["Sn", "3b", 0, 0, 0.5], ["Sn", "9e", 0.5, 0, 0], ["O", "6c", 0, 0, 0.1255], ["O", "18h", 0.1374, 0.8626, 0.6948], ["O", "18h", 0.1386, 0.8614, 0.4444]], "relaxed_in": "r²SCAN", "starting_structure": "a guess, made by putting other elements into another crystal's structure, with its cell estimated from like compounds, by learned potentials and a fit to DFT's volumes"}, "ground_state": {"method": "r²SCAN", "program": "dft", "energy_above_hull_meV_per_atom": 3}, "notes_on_the_results": {"notes": ["By their coarse meshes of k-points, the list's energies can be several meV off.", "The magnetic order is undecided, since the lowest states are too close to rank with confidence. One of them has opposed spins and no net moment, and the values are for another. Spins are opposed in 2/3 of the Cm–Cm pairs at 3.75 Å.", "No state is clearly lower than this one, of those found from six collinear starts. The list's distances and energies, per Cm, are from rougher runs with fewer k-points, on the structure relaxed from parallel spins. With the full k-points, and relaxed only where that promised a gain, this state lies 11.7 meV per Cm below parallel spins. Relaxing this order promised next to no gain, so its structure is the one to which the parallel start relaxed. The gap depends on the order: in r²SCAN and on the same k-points, another state, with opposed spins and no net moment, has a gap that is 0.16 eV wider. The list leaves out further states, from −0.1 up.", "Without spin–orbit coupling, a wide gap in r²SCAN of an oxide of Bi is typically within about 10% of the measured edge of absorption."]}}